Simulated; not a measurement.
{"property": "local vibrational modes of a defect", "host": "Hf₀.₅Zr₀.₅O₂ in hafnia's polar orthorhombic form, with Hf and Zr in alternate (001) planes", "formula": "HfZrO4", "defect": "C on a site of O paired with Ga on a site of Hf", "symbol": "C_O–Ga_Hf", "charge": "+3", "space_group_of_the_host": "Pc", "series": ["Local modes of C on a site of O paired with another defect, in Hf₀.₅Zr₀.₅O₂ in hafnia's polar orthorhombic form, with Hf and Zr in alternate (001) planes", "Local modes of C_O–Ga_Hf in Hf₀.₅Zr₀.₅O₂ in hafnia's polar orthorhombic form, with Hf and Zr in alternate (001) planes, by charge", "Local modes of C_O–Ga_Hf(+3) across hosts"], "method": "Every value is calculated by DFT, and not measured, in the plane-wave PAW program VASP 6.6.1, and is in the meta-GGA r²SCAN unless it's under another method's name. The cell has 96 sites, on the lattice of r²SCAN in our DFT code, with one mean-value k-point, a cutoff of 500 eV and the PAW files C_GW_new, Ga_d_GW, Hf_sv_GW, O_GW_new and Zr_sv_GW. Its charge has a uniform background, and its forces no correction for that. Each run began with a rough one in PBEsol, from neutral atoms, whose mismatch in charge can set off a BRMIX warning there. The form and spin that it starts from were the lowest at this charge in HSE06, in a search of many sites, shapes and spins in our DFT code, on an earlier build, in which this charge is stable for some Fermi levels. That leaves out states whose carrier spreads into the host's bands. Such a search misses a lower form in about 4% of cases. r²SCAN relaxed that start, and moved the light atom (C#1) by ±0.02 Å along three axes. The other force constants began as the perfect supercell's in r²SCAN, with guessed springs for new bonds. Those that a local mode needs were then calculated, by further moves along it, until at least 95% of it lay along calculated moves. That analysis is by our own code. To compare methods, the screened hybrid HSE06 and the GGAs PBEsol and RPBE were each set to relax the defect in that cell, and to move it there along the highest of those modes, up to three (only the highest of a degenerate set), allowing for a small change in their shape. All keep that one lattice. Each method's own would change its values. There is no dispersion term, spin–orbit coupling, temperature or zero-point expansion of the lattice.", "lab_check": "For modes of heavier atoms, r²SCAN passed a check against 45 measured lines in semiconductors, with none in an oxide. It found no mode for one. Its harmonic values of the rest were 2.0% off on average and 9% at worst, and its changes between defects in one host were 8% off, with the right sign in 269 of the 270 that were over 3%. HSE06 was about 2% off, and PBEsol and RPBE 3 to 4% too low. Over both H and heavier atoms, 45 isotope shifts were 4.6% off. Most of the measured lines were read in abstracts, reviews and tables, and no mode in a gap of the host's bands was among them.", "known_error": "In 95 defects in oxides, nitrides and other crystals with wide gaps, a cell of about twice this size changed local modes by 0.5% on average and 2.6% at most, but for one that relaxed otherwise. A 2×2×2 k-mesh changed those of about 120 defects by 0.2% on average and 3% at most. Harder PAW files at 950 eV changed 115 defects' modes by 0.5% on average and 7% at most. Moving every atom changed three defects' by at most 0.2%. A mode near a band's edge can count as local in one cell and not in another, and one can be missed if it's weakly localised, above all in a gap, or if it lies mostly on a displaced neighbour. Under 1,000 cm⁻¹ HSE06's values, which come from its forces, are now and then rough. ", "definitions": "A local mode here lies outside the perfect crystal's phonon bands (over 1% above their top, or in a gap and 2.5% clear of them), and has at least 30% of its kinetic energy on the light atoms and their neighbours. The defect's other atoms may have modes of their own, which are given apart, and only where they were calculated and lie over 2% above the bands. The point group is that of the atoms within about 3 Å of the defect, to 0.05 Å. Modes that it makes degenerate are given as one, at their mean, since the cell's shape and its k-points can split them, and can lower the point group too. Wavenumbers are harmonic unless they're called anharmonic, and are for each element's commonest isotope. Whether a mode shows in infrared absorption or Raman scattering isn't calculated. A light atom's force constants and own wavenumbers are with every other atom held, along its three principal axes, and aren't lines of a spectrum. Its quartiles are those of the wavenumbers among which its kinetic energy along that axis is shared once all atoms move. Inside the host's bands these are rough, since they rest mostly on the perfect crystal's force constants, and are no sharp lines. A small v is a vacancy.", "notes": ["In the search r²SCAN preferred a somewhat different structure, so in r²SCAN this one may be metastable."], "structure_in_r²SCAN": {"shape": "One C lies between the sites, with 3 O at 1.40 to 1.44 Å, 1 Ga at 1.94 Å, 1 Hf at 2.81 Å and 1 Zr at 2.83 Å. One Ga lies 0.92 Å from a 7-fold site of Hf, with 4 O at 1.84 to 2.18 Å and 1 C at 1.94 Å. A 3-fold site of O is empty, 2.34 Å from the C and 2.36 Å from the Ga. Those two atoms are 1.94 Å apart.", "point_group": "C1", "atoms_Å": {"C#1": "0.000 0.000 0.000", "O#2": "0.810 1.054 -0.438", "O#3": "0.468 -0.641 1.185", "O#4": "0.147 -1.025 -1.006", "Ga#5": "-1.880 0.459 0.186", "Hf#6": "1.766 -2.178 0.143", "Zr#7": "1.394 0.225 -2.451"}, "largest_force_left_eV/Å": 0.01}, "electrons_in_r²SCAN": {"net_spin_μB": 0, "least_gap_within_one_spin_at_the_k_point_eV": 3.35, "energies_of_other_net_spins_above_it_unrelaxed_eV": {"2 μB": 3.56}}, "top_of_the_host's_phonon_bands_in_r²SCAN": "784 cm⁻¹, from the force constants of a perfect cell of 144 sites. Those lack the long-range field of the longest longitudinal optical waves, which may lie higher, or in a gap. Without that field a gap among the optical bands can also close, and a mode in it then isn't listed.", "local_modes": [{"r²SCAN_wavenumber_cm⁻¹": 1135, "degeneracy": 1, "lies": "45% above the host's phonon bands", "shares_of_its_kinetic_energy": {"C#1": 0.76, "O#2": 0.1, "O#3": 0.07, "O#4": 0.04}, "moves_for_a_longest_of_1": {"C#1": "0.98 -0.15 -0.12", "O#2": "-0.26 -0.18 0.08", "O#3": "-0.18 0.09 -0.16", "O#4": "-0.13 0.12 0.12", "Ga#5": "-0.05 0.01 0.00"}, "changes_of_bonds_with_those_moves": {"C#1–O#2": -0.8, "C#1–O#3": -0.52, "C#1–O#4": -0.47, "C#1–Ga#5": 1.05, "C#1–Hf#6": -0.73, "C#1–Zr#7": -0.58}, "isotopes_in_r²SCAN": [{"change": "¹³C in place of ¹²C at C#1", "wavenumber_cm⁻¹": 1101, "shift_cm⁻¹": -33.6}], "by_method_cm⁻¹": {"r²SCAN": 1135, "HSE06": 1166, "PBEsol": 1099, "RPBE": 1108}, "methods'_range_as_%_of_their_mean": 5.9}, {"r²SCAN_wavenumber_cm⁻¹": 936, "degeneracy": 1, "lies": "19% above the host's phonon bands", "shares_of_its_kinetic_energy": {"C#1": 0.64, "O#2": 0.2, "O#3": 0.06}, "moves_for_a_longest_of_1": {"C#1": "0.01 -0.89 0.45", "O#2": "0.25 0.39 -0.12", "O#3": "-0.12 0.19 -0.15", "O#4": "-0.06 0.12 -0.05"}, "changes_of_bonds_with_those_moves": {"C#1–O#2": 1.29, "C#1–O#3": -1.02, "C#1–O#4": -0.38, "C#1–Ga#5": 0.19, "C#1–Hf#6": -0.73, "C#1–Zr#7": 0.47}, "isotopes_in_r²SCAN": [{"change": "¹³C in place of ¹²C at C#1", "wavenumber_cm⁻¹": 913, "shift_cm⁻¹": -23.0}, {"change": "¹⁸O in place of ¹⁶O at O#2", "wavenumber_cm⁻¹": 927, "shift_cm⁻¹": -9.5}], "by_method_cm⁻¹": {"r²SCAN": 936, "HSE06": 1001, "PBEsol": 943, "RPBE": 923}, "methods'_range_as_%_of_their_mean": 8.2}, {"r²SCAN_wavenumber_cm⁻¹": 888, "degeneracy": 1, "lies": "13% above the host's phonon bands", "shares_of_its_kinetic_energy": {"C#1": 0.62, "O#3": 0.15, "O#4": 0.08, "O#2": 0.07}, "moves_for_a_longest_of_1": {"C#1": "0.05 0.43 0.90", "O#2": "-0.11 -0.23 -0.15", "O#3": "-0.19 0.00 -0.39", "O#4": "0.12 -0.17 -0.23"}, "changes_of_bonds_with_those_moves": {"C#1–O#2": -0.26, "C#1–O#3": -0.96, "C#1–O#4": 1.22, "C#1–Ga#5": -0.15, "C#1–Hf#6": 0.26, "C#1–Zr#7": 0.74}, "isotopes_in_r²SCAN": [{"change": "¹³C in place of ¹²C at C#1", "wavenumber_cm⁻¹": 867, "shift_cm⁻¹": -21.0}], "by_method_cm⁻¹": {"r²SCAN": 888, "HSE06": 948, "PBEsol": 893, "RPBE": 872}, "methods'_range_as_%_of_their_mean": 8.4}, {"r²SCAN_wavenumber_cm⁻¹": 809, "degeneracy": 1, "lies": "3% above the host's phonon bands, but so near them that the longest longitudinal optical waves, which the cell lacks, may reach it", "shares_of_its_kinetic_energy": {"O#4": 0.45, "O#3": 0.19, "O#2": 0.16, "C#1": 0.13}, "moves_for_a_longest_of_1": {"C#1": "0.56 0.25 0.11", "O#2": "0.12 0.58 -0.03", "O#3": "0.06 -0.08 0.63", "O#4": "-0.32 -0.64 -0.70"}, "changes_of_bonds_with_those_moves": {"C#1–O#3": 0.42, "C#1–O#4": 1.11, "C#1–Ga#5": 0.51, "C#1–Hf#6": -0.17, "C#1–Zr#7": -0.21}, "isotopes_in_r²SCAN": [{"change": "¹³C in place of ¹²C at C#1", "wavenumber_cm⁻¹": 805, "shift_cm⁻¹": -4.6}, {"change": "¹⁸O in place of ¹⁶O at O#4", "no_value": "It then mixes with other modes, or no longer counts as local."}]}], "light_atoms_in_r²SCAN": [{"atom": "C#1", "neighbours_Å": {"O#2": 1.4, "O#3": 1.427, "O#4": 1.443, "Ga#5": 1.944, "Hf#6": 2.808, "Zr#7": 2.829}, "principal_axes": [{"axis": "-0.97 0.21 0.12", "force_constant_eV/Å²": 47.5, "own_wavenumber_cm⁻¹": 1037, "quartiles_cm⁻¹": [1130, 1130, 1130]}, {"axis": "-0.10 -0.80 0.60", "force_constant_eV/Å²": 29.1, "own_wavenumber_cm⁻¹": 811, "quartiles_cm⁻¹": [660, 940, 940]}, {"axis": "0.22 0.57 0.79", "force_constant_eV/Å²": 25.4, "own_wavenumber_cm⁻¹": 759, "quartiles_cm⁻¹": [550, 890, 890]}]}], "bonds_by_method_Å": {"mean from C#1 to O#2, O#3 and O#4": {"r²SCAN": 1.423, "HSE06": 1.413, "PBEsol": 1.421, "RPBE": 1.43}}, "host_crystal": {"primitive_cell_Å": ["0.0000 5.0511 0.0000", "-0.0077 0.0000 5.0781", "5.2654 0.0000 -0.0080"], "supercell_matrices": {"96 sites": [[0, 0, 2], [1, 2, 0], [-2, 0, 1]]}}, "run_times": ["r²SCAN relaxation, force constants and local modes, in VASP, in the small cell (96 atoms): 4,253 s on 16 vCPUs (AMD EPYC).", "HSE06 relaxation and displacements, in VASP, in the small cell (96 atoms): 10,015 s on 32 vCPUs (AMD EPYC).", "PBEsol relaxation and displacements, in VASP, in the small cell (96 atoms): 1,959 s on 16 vCPUs (Intel Xeon).", "RPBE relaxation and displacements, in VASP, in the small cell (96 atoms): 2,136 s on 16 vCPUs (AMD EPYC).", "r²SCAN single point at another spin, in VASP, in the small cell (96 atoms): 375 s on 16 vCPUs (Intel Xeon)."]}